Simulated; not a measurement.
{"material": "Pmc2₁ AlInN₂(010) [wurtzite (10-10)] on R-3m NaInS₂(10-14)", "family": "junctions of semiconductors and insulators", "design": {"substrate": "NaInS2", "film": "AlInN2", "fit": 1}, "method": "One abrupt interface between two stoichiometric slabs in vacuum, at 0 K, with the film strained to the substrate. Indices are on the axes of each space group's standard setting. Each crystal was relaxed beforehand in r²SCAN+rVV10 in VASP. The learned potential PET-MAD ranked its faces and endings, and with D3 chose the arrangement, and but for magnetic metals and some other magnets set the film's thinning and inner displacements and each slab's far face, which DFT holds as they are. r²SCAN+rVV10 in our DFT code (PAW, 480 eV, dipole correction) relaxed up to 6 Å on each side of the interface, and the same atoms of each slab alone, for up to three pairs of endings. The values are those of the pair with the highest work of separation less the cost of its two cuts, which is the potential's less what the bare slabs gain in DFT. Band edges are those of the unstrained bulk crystals in HSE06, plus any spin–orbit shift from r²SCAN in VASP, lined up by the atoms' potentials in each slab's middle, and followed to the interface along any field there.", "check_against_measurements": {"summary": "The valence offsets were compared with published measurements on 103 pairs, whatever face was measured, and the conduction offsets on 40, many of them derived from measured gaps. They were 0.91 and 0.93 eV off (root mean square). Half of the valence offsets were within 0.38 eV, but 19 missed by over 1 eV, and the worst by 3.9 eV. Sorted afterwards, those with a face that is said to be made neutral by a partly filled plane, or with a warning of a field, did no better than predicting no change, and those with a gap of over 6 eV were about 1.2 eV off. The work and the dipole are unchecked. About a fifth of the library was added after this comparison: most of its magnets, ordered alloys and semimetals, every crystal of over 24 atoms, and those with Pr, Nd or a noble gas.", "properties": {"valence offset": {"bar": "missed, with a mean error in a change of 0.92 eV, against a bar of 0.35 and 1.76 for predicting no change", "least_change_taken_as_resolved": "0.95 eV"}, "conduction offset": {"bar": "missed, with a mean error in a change of 0.70 eV, against a bar of 0.35 and 1.42 for predicting no change", "least_change_taken_as_resolved": "0.95 eV"}}}, "known_limit": "Our DFT code often warns that a k-mesh, which is shifted off Γ, lacks the crystal's symmetry. For 107 bulk crystals with that warning, the HSE06 gaps were within 0.1 eV of VASP's. Its effect on the slabs is untested.", "warnings": ["Under this face, AlInN₂'s ordered cell has planes with unlike shares of In and Al, where a random alloy's are alike. So its bare levels and the values belong to this ordering and ending, and needn't be the alloy's.", "AlInN₂ is a small ordered cell, which stands for a crystal whose mixed atoms are usually disordered. Its gap and band edges may differ from a random one's by a few tenths of an eV.", "Nothing tests how far the two crystals would react in time, or whether this interface could be grown. Other faces, endings or oxygen contents can give very different values."], "substrate": {"formula": "NaInS2", "space_group": "R-3m", "lattice_lengths_A": [3.808, 3.808, 19.697], "face": "(10-14)", "cells_in_the_ending": 1, "outer_planes_before_relaxing": "NaInS₂, NaInS₂ at 2.8 Å", "on_the_relaxed_bare_face": "each element's outermost atom lies at a depth of 0.0 Å for S, 0.2 Å for Na and 0.4 Å for In", "hse06_gap_eV": 2.8, "r2scan_rvv10_gap_without_spin_orbit_coupling_eV": 2.29, "spin_orbit_coupling_included": true, "bare_ionisation_energy_eV": 6.07, "bare_electron_affinity_eV": 3.27}, "film": {"formula": "AlInN2", "space_group": "Pmc2_1", "lattice_lengths_A": [3.288, 5.762, 5.368], "face": "(010)", "cells_in_the_ending": 1, "outer_planes_before_relaxing": "InN, AlN at 1.0 Å, AlN at 2.7 Å", "on_the_relaxed_bare_face": "each element's outermost atom lies at a depth of 0.0 Å for N, 0.1 Å for In and 0.7 Å for Al", "note": "The lattice lengths are the unstrained crystal's, and the bare levels the strained film's.", "hse06_gap_eV": 2.51, "r2scan_rvv10_gap_without_spin_orbit_coupling_eV": 1.75, "spin_orbit_coupling_included": true, "bare_ionisation_energy_eV": 5.97, "bare_electron_affinity_eV": 3.46}, "fit": "5 cells of AlInN₂(010) on 3 of NaInS₂(10-14), with [201] along [3-2-1-1], in 90.3 Å² and 244 atoms; the film is strained by +4.7% and −2.3% in the plane and −1.0% along its normal", "values": {"valence_offset_eV": 0.32, "conduction_offset_eV": 0.03, "work_of_separation_J_per_m2": 0.9, "shortest_distance_across_A": 2.23, "interface_dipole_eV": 0.22, "alignment": "between types I and II, as the two conduction edges are nearly level"}, "standard_errors": {}, "definitions": {"valence_offset_eV": "The film's valence edge less the substrate's.", "conduction_offset_eV": "The film's conduction edge less the substrate's.", "work_of_separation_J_per_m2": "The energy to part the interface into two relaxed slabs, with the film still strained.", "shortest_distance_across_A": "The shortest distance between an atom of the substrate and one of the film.", "interface_dipole_eV": "How far joining raises the film's levels against the substrate's, from where a common vacuum level puts them."}, "search": ["the learned potential PET-MAD, with D3's dispersion, relaxed 32 placings, and has a work of separation of 0.88 J/m² for this one", "NaInS₂ ends, before relaxing and in one cell of its face, in NaInS₂, NaInS₂ at 2.8 Å", "AlInN₂ ends, before relaxing and in one cell of its face, in InN, AlN at 1.0 Å, AlN at 2.7 Å", "AlInN₂'s indices are on its ordered cell's axes, and its (010) is the (10-10) face of its parent wurtzite"], "other_endings": [], "bonding": "shortest distance across 2.23 Å (N–In, the film's atom first); contacts within 1.17 times their covalent radii and 0.7 Å of both atoms' shortest: N–In 2.2 per nm² at 2.23–2.26 Å, In–S 4.4 per nm² at 2.64–2.66 Å, Al–Na 2.2 per nm² at 2.98–3.19 Å, In–In 1.1 per nm² at 3.24 Å, In–Na 1.1 per nm² at 3.27 Å", "structure": {"cell_A": [[3.808, 7.902, 0.0], [-7.615, 7.902, 0.0], [0.0, 0.0, 53.76]], "symbols": "S Na In S S Na In S S Na In S S Na In S S Na In S S Na In S S Na In S S Na In S S Na In S S Na In S S Na In S S Na In S S Na In S S Na In S S Na In S S Na In S S Na In S S Na In S S Na In S S Na In S S Na In S In N Al N N Al N In In N Al N N Al N In In N Al N N Al N In In N Al N N Al N In In N Al N N Al N In In N Al N N Al N In In N Al N N Al N In In N Al N N Al N In In N Al N N Al N In In N Al N N Al N In In N Al N N Al N In In N Al N N Al N In In N Al N N Al N In In N Al N N Al N In In N Al N N Al N In In N Al N N Al N In In N Al N N Al N In In N Al N N Al N In In N Al N N Al N In In N Al N N Al N In", "substrate_atoms": 84, "positions_from_the_learned_potential_A": [[-5.71, 6.94, 6.92], [-3.8, 4.76, 7.08], [0.0, 8.6, 7.35], [-1.91, 10.46, 7.21], [0.0, 8.74, 9.89], [-5.71, 6.6, 9.82], [-1.9, 10.59, 9.86], [-3.81, 4.49, 9.96], [-1.9, 10.59, 12.52], [0.0, 8.46, 12.62], [-3.81, 4.51, 12.62], [-5.71, 6.34, 12.72], [-3.81, 4.52, 15.26], [-1.9, 10.3, 15.36], [-5.71, 6.35, 15.36], [0.0, 8.18, 15.46], [-5.71, 6.36, 18.0], [-3.81, 4.23, 18.1], [0.0, 8.18, 18.1], [-1.9, 10.01, 18.2], [0.03, 8.17, 20.79], [-5.78, 6.08, 20.96], [-1.86, 9.98, 20.84], [-0.04, 11.78, 21.17], [-1.75, 9.78, 23.71], [-3.77, 7.86, 23.26], [-3.78, 11.38, 23.98], [-5.81, 6.07, 23.87], [1.91, 6.94, 6.92], [-3.8, 12.67, 7.08], [-3.8, 8.6, 7.35], [-5.71, 10.46, 7.21], [-3.81, 8.74, 9.89], [1.9, 6.6, 9.82], [-5.71, 10.59, 9.86], [-3.81, 12.39, 9.96], [-5.71, 10.59, 12.52], [-3.81, 8.46, 12.62], [-3.81, 12.42, 12.62], [1.9, 6.34, 12.72], [-3.81, 12.42, 15.26], [-5.71, 10.3, 15.36], [1.9, 6.35, 15.36], [-3.81, 8.18, 15.46], [1.9, 6.36, 18.0], [-3.81, 12.13, 18.1], [-3.81, 8.18, 18.1], [-5.71, 10.01, 18.2], [-3.79, 8.16, 20.67], [2.01, 6.03, 20.92], [-5.66, 10.0, 20.82], [-3.68, 11.76, 21.19], [-5.81, 9.91, 23.36], [-0.24, 0.27, 24.0], [-0.05, 4.03, 23.28], [2.04, 5.43, 23.89], [-1.9, 6.94, 6.92], [0.0, 4.76, 7.08], [0.0, 0.69, 7.35], [-1.91, 2.56, 7.21], [0.0, 0.84, 9.89], [-1.9, 6.6, 9.82], [-1.9, 2.69, 9.86], [-0.0, 4.49, 9.96], [-1.9, 2.69, 12.52], [-0.0, 0.56, 12.62], [-0.0, 4.51, 12.62], [-1.9, 6.34, 12.72], [-0.0, 4.52, 15.26], [-1.9, 2.4, 15.36], [-1.9, 6.35, 15.36], [-0.0, 0.27, 15.46], [-1.9, 6.36, 18.0], [0.0, 4.23, 18.1], [-0.0, 0.28, 18.1], [-1.9, 2.11, 18.2], [-0.08, 0.34, 20.79], [-1.93, 6.03, 20.71], [-1.98, 2.11, 20.77], [-0.0, 3.92, 20.81], [-1.98, 2.41, 23.86], [0.19, 7.57, 24.21], [-3.8, 4.49, 23.95], [-1.81, 5.91, 23.37], [-4.35, 5.11, 46.74], [-5.23, 6.97, 46.84], [-3.9, 8.16, 46.12], [-4.71, 9.85, 45.92], [-3.57, 7.48, 44.34], [-2.76, 5.8, 44.17], [-6.35, 9.31, 43.4], [-5.42, 7.34, 43.31], [-4.28, 4.98, 41.28], [-5.21, 6.95, 41.18], [-3.9, 8.16, 40.36], [-4.71, 9.85, 40.23], [-3.57, 7.48, 38.65], [-2.76, 5.79, 38.52], [-6.35, 9.32, 37.7], [-5.43, 7.35, 37.6], [-4.28, 4.98, 35.57], [-5.21, 6.95, 35.47], [-3.9, 8.16, 34.65], [-4.71, 9.85, 34.53], [-3.57, 7.48, 32.94], [-2.76, 5.79, 32.81], [-6.35, 9.32, 31.99], [-5.43, 7.35, 31.9], [-4.3, 4.96, 29.86], [-5.19, 6.94, 29.76], [-3.9, 8.16, 28.91], [-4.69, 9.85, 28.81], [-3.58, 7.49, 27.12], [-2.72, 5.8, 27.03], [-6.38, 9.27, 26.38], [-5.51, 7.37, 26.17], [1.74, 8.27, 46.74], [0.87, 10.13, 46.84], [-1.62, 3.41, 46.12], [-2.42, 5.11, 45.92], [-1.29, 2.74, 44.34], [-0.48, 1.06, 44.17], [-4.07, 4.57, 43.4], [0.67, 10.5, 43.31], [1.81, 8.14, 41.28], [0.88, 10.11, 41.18], [-1.62, 3.42, 40.36], [-2.43, 5.11, 40.23], [-1.29, 2.74, 38.65], [-0.48, 1.05, 38.52], [-4.07, 4.58, 37.7], [0.67, 10.51, 37.6], [1.81, 8.14, 35.57], [0.88, 10.11, 35.47], [-1.62, 3.42, 34.65], [-2.43, 5.11, 34.53], [-1.29, 2.74, 32.94], [-0.48, 1.05, 32.81], [-4.07, 4.58, 31.99], [0.67, 10.51, 31.9], [1.82, 8.15, 29.9], [0.85, 10.11, 29.78], [-1.65, 3.43, 29.03], [-2.46, 5.12, 28.81], [-1.25, 2.73, 27.36], [-0.44, 1.03, 27.16], [-3.98, 4.45, 26.18], [0.78, 10.39, 26.28], [-3.59, 11.43, 46.74], [-4.46, 13.29, 46.84], [-3.14, 14.48, 46.12], [-0.14, 0.37, 45.92], [-2.81, 13.8, 44.34], [-2.0, 12.12, 44.17], [2.03, 7.73, 43.4], [-4.66, 13.66, 43.31], [-3.52, 11.3, 41.28], [-4.45, 13.27, 41.18], [-3.14, 14.49, 40.36], [-0.14, 0.37, 40.23], [-2.81, 13.8, 38.65], [-2.0, 12.12, 38.52], [2.02, 7.74, 37.7], [-4.67, 13.67, 37.6], [-3.52, 11.3, 35.57], [-4.45, 13.27, 35.47], [-3.14, 14.49, 34.65], [-0.14, 0.37, 34.53], [-2.81, 13.8, 32.94], [-2.0, 12.12, 32.81], [2.02, 7.74, 31.99], [-4.67, 13.67, 31.9], [-3.51, 11.28, 29.85], [-4.42, 13.26, 29.8], [-3.12, 14.48, 28.98], [-0.14, 0.36, 28.9], [-2.82, 13.79, 27.24], [-2.0, 12.11, 27.0], [1.99, 7.82, 26.38], [-4.77, 13.78, 26.36], [-1.31, 6.69, 46.74], [-2.18, 8.55, 46.84], [-0.86, 9.74, 46.12], [-1.66, 11.43, 45.92], [-0.52, 9.06, 44.34], [0.28, 7.38, 44.17], [-3.3, 10.89, 43.4], [-2.37, 8.92, 43.31], [-1.24, 6.56, 41.28], [-2.16, 8.53, 41.18], [-0.86, 9.74, 40.36], [-1.67, 11.43, 40.23], [-0.53, 9.06, 38.65], [0.29, 7.37, 38.52], [-3.31, 10.9, 37.7], [-2.38, 8.93, 37.6], [-1.24, 6.56, 35.57], [-2.16, 8.53, 35.47], [-0.86, 9.74, 34.65], [-1.67, 11.43, 34.53], [-0.53, 9.06, 32.94], [0.29, 7.37, 32.81], [-3.31, 10.9, 31.99], [-2.38, 8.93, 31.9], [-1.26, 6.55, 29.87], [-2.18, 8.52, 29.75], [-0.88, 9.75, 28.95], [-1.68, 11.44, 28.75], [-0.56, 9.06, 27.23], [0.3, 7.38, 27.19], [-3.41, 10.97, 26.18], [-2.4, 9.03, 26.17], [-6.64, 9.85, 46.74], [0.1, 3.81, 46.84], [1.43, 5.0, 46.12], [0.62, 6.69, 45.92], [1.76, 4.32, 44.34], [-5.05, 10.54, 44.17], [-1.02, 6.15, 43.4], [-0.09, 4.17, 43.31], [-6.57, 9.72, 41.28], [0.12, 3.79, 41.18], [1.43, 5.0, 40.36], [0.62, 6.69, 40.23], [1.76, 4.32, 38.65], [-5.04, 10.53, 38.52], [-1.02, 6.16, 37.7], [-0.1, 4.19, 37.6], [-6.57, 9.72, 35.57], [0.12, 3.79, 35.47], [1.43, 5.0, 34.65], [0.62, 6.69, 34.53], [1.76, 4.32, 32.94], [-5.04, 10.53, 32.81], [-1.02, 6.16, 31.99], [-0.1, 4.19, 31.9], [-6.54, 9.71, 29.87], [0.12, 3.79, 29.8], [1.45, 5.01, 29.05], [0.63, 6.7, 28.92], [1.78, 4.32, 27.34], [-5.1, 10.5, 27.08], [-0.97, 6.2, 26.42], [-0.15, 4.31, 26.56]], "relaxed_positions_A": [[-5.71, 6.94, 6.92], [-3.8, 4.76, 7.08], [0.0, 8.6, 7.35], [-1.91, 10.46, 7.21], [0.0, 8.74, 9.89], [-5.71, 6.6, 9.82], [-1.9, 10.59, 9.86], [-3.81, 4.49, 9.96], [-1.9, 10.59, 12.52], [0.0, 8.46, 12.62], [-3.81, 4.51, 12.62], [-5.71, 6.34, 12.72], [-3.81, 4.52, 15.26], [-1.9, 10.3, 15.36], [-5.71, 6.35, 15.36], [0.0, 8.18, 15.46], [-5.71, 6.36, 18.0], [-3.81, 4.23, 18.1], [0.0, 8.18, 18.1], [-1.9, 10.01, 18.2], [0.03, 8.16, 20.77], [-5.78, 6.08, 20.98], [-1.86, 9.97, 20.85], [-0.05, 11.78, 21.14], [-1.78, 9.76, 23.7], [-3.78, 7.86, 23.28], [-3.79, 11.37, 24.0], [-5.82, 6.08, 23.87], [1.91, 6.94, 6.92], [-3.8, 12.67, 7.08], [-3.8, 8.6, 7.35], [-5.71, 10.46, 7.21], [-3.81, 8.74, 9.89], [1.9, 6.6, 9.82], [-5.71, 10.59, 9.86], [-3.81, 12.39, 9.96], [-5.71, 10.59, 12.52], [-3.81, 8.46, 12.62], [-3.81, 12.42, 12.62], [1.9, 6.34, 12.72], [-3.81, 12.42, 15.26], [-5.71, 10.3, 15.36], [1.9, 6.35, 15.36], [-3.81, 8.18, 15.46], [1.9, 6.36, 18.0], [-3.81, 12.13, 18.1], [-3.81, 8.18, 18.1], [-5.71, 10.01, 18.2], [-3.79, 8.15, 20.66], [2.0, 6.03, 20.95], [-5.66, 10.0, 20.83], [-3.69, 11.75, 21.17], [-5.82, 9.91, 23.36], [-0.24, 0.29, 24.07], [-0.05, 4.01, 23.3], [2.05, 5.42, 23.89], [-1.9, 6.94, 6.92], [0.0, 4.76, 7.08], [0.0, 0.69, 7.35], [-1.91, 2.56, 7.21], [0.0, 0.84, 9.89], [-1.9, 6.6, 9.82], [-1.9, 2.69, 9.86], [0.0, 4.49, 9.96], [-1.9, 2.69, 12.52], [0.0, 0.56, 12.62], [0.0, 4.51, 12.62], [-1.9, 6.34, 12.72], [0.0, 4.52, 15.26], [-1.9, 2.4, 15.36], [-1.9, 6.35, 15.36], [0.0, 0.27, 15.46], [-1.9, 6.36, 18.0], [0.0, 4.23, 18.1], [0.0, 0.28, 18.1], [-1.9, 2.11, 18.2], [-0.07, 0.33, 20.78], [-1.93, 6.02, 20.71], [-1.98, 2.11, 20.79], [-0.01, 3.92, 20.82], [-2.01, 2.4, 23.84], [0.16, 7.55, 24.23], [-3.81, 4.49, 23.96], [-1.82, 5.89, 23.35], [-4.35, 5.11, 46.76], [-5.22, 6.97, 46.86], [-3.9, 8.15, 46.13], [-4.7, 9.85, 45.93], [-3.56, 7.48, 44.36], [-2.76, 5.8, 44.18], [-6.34, 9.31, 43.41], [-5.41, 7.33, 43.32], [-4.28, 4.97, 41.29], [-5.2, 6.94, 41.2], [-3.89, 8.16, 40.38], [-4.71, 9.84, 40.25], [-3.56, 7.47, 38.66], [-2.75, 5.79, 38.54], [-6.35, 9.32, 37.71], [-5.42, 7.34, 37.62], [-4.28, 4.97, 35.59], [-5.2, 6.94, 35.49], [-3.89, 8.16, 34.67], [-4.71, 9.84, 34.54], [-3.56, 7.47, 32.96], [-2.75, 5.79, 32.83], [-6.35, 9.32, 32.01], [-5.42, 7.34, 31.91], [-4.29, 4.95, 29.86], [-5.18, 6.94, 29.77], [-3.89, 8.15, 28.91], [-4.68, 9.84, 28.82], [-3.57, 7.48, 27.12], [-2.71, 5.79, 27.03], [-6.38, 9.27, 26.38], [-5.5, 7.37, 26.18], [1.75, 8.27, 46.76], [0.87, 10.13, 46.86], [-1.61, 3.41, 46.13], [-2.42, 5.1, 45.93], [-1.28, 2.74, 44.36], [-0.47, 1.06, 44.18], [-4.06, 4.57, 43.41], [0.68, 10.49, 43.32], [1.82, 8.13, 41.29], [0.89, 10.11, 41.2], [-1.61, 3.42, 40.38], [-2.42, 5.1, 40.25], [-1.28, 2.73, 38.66], [-0.47, 1.05, 38.54], [-4.06, 4.58, 37.71], [0.67, 10.5, 37.62], [1.82, 8.13, 35.59], [0.89, 10.11, 35.49], [-1.61, 3.42, 34.67], [-2.42, 5.1, 34.54], [-1.28, 2.73, 32.96], [-0.47, 1.05, 32.83], [-4.06, 4.58, 32.01], [0.67, 10.5, 31.91], [1.83, 8.15, 29.9], [0.86, 10.11, 29.79], [-1.64, 3.43, 29.03], [-2.45, 5.11, 28.81], [-1.23, 2.72, 27.36], [-0.44, 1.03, 27.17], [-3.97, 4.45, 26.18], [0.79, 10.39, 26.3], [-3.58, 11.43, 46.76], [-4.46, 13.29, 46.86], [-3.13, 14.47, 46.13], [-0.13, 0.36, 45.93], [-2.8, 13.8, 44.36], [-2.0, 12.12, 44.18], [2.03, 7.73, 43.41], [-4.65, 13.65, 43.32], [-3.51, 11.29, 41.29], [-4.44, 13.27, 41.2], [-3.13, 14.48, 40.38], [-0.14, 0.36, 40.25], [-2.8, 13.8, 38.66], [-1.99, 12.11, 38.54], [2.03, 7.74, 37.71], [-4.66, 13.66, 37.62], [-3.51, 11.29, 35.59], [-4.44, 13.27, 35.49], [-3.13, 14.48, 34.67], [-0.14, 0.36, 34.54], [-2.8, 13.8, 32.96], [-1.99, 12.11, 32.83], [2.03, 7.74, 32.01], [-4.66, 13.66, 31.91], [-3.5, 11.28, 29.86], [-4.41, 13.25, 29.81], [-3.11, 14.47, 28.98], [-0.12, 0.35, 28.91], [-2.81, 13.78, 27.25], [-1.99, 12.11, 27.0], [2.0, 7.81, 26.39], [-4.76, 13.77, 26.37], [-1.3, 6.69, 46.76], [-2.17, 8.55, 46.86], [-0.85, 9.73, 46.13], [-1.66, 11.43, 45.93], [-0.52, 9.06, 44.36], [0.29, 7.38, 44.18], [-3.3, 10.89, 43.41], [-2.37, 8.91, 43.32], [-1.23, 6.55, 41.29], [-2.16, 8.53, 41.2], [-0.85, 9.74, 40.38], [-1.66, 11.43, 40.25], [-0.52, 9.05, 38.66], [0.29, 7.37, 38.54], [-3.3, 10.9, 37.71], [-2.37, 8.92, 37.62], [-1.23, 6.55, 35.59], [-2.16, 8.53, 35.49], [-0.85, 9.74, 34.67], [-1.66, 11.43, 34.54], [-0.52, 9.05, 32.96], [0.29, 7.37, 32.83], [-3.3, 10.9, 32.01], [-2.37, 8.92, 31.91], [-1.25, 6.54, 29.87], [-2.17, 8.52, 29.76], [-0.87, 9.75, 28.96], [-1.67, 11.43, 28.75], [-0.55, 9.05, 27.24], [0.32, 7.37, 27.2], [-3.4, 10.96, 26.19], [-2.39, 9.02, 26.18], [-6.63, 9.85, 46.76], [0.11, 3.81, 46.86], [1.43, 4.99, 46.13], [0.63, 6.68, 45.93], [1.77, 4.32, 44.36], [-5.04, 10.54, 44.18], [-1.01, 6.15, 43.41], [-0.08, 4.17, 43.32], [-6.56, 9.71, 41.29], [0.13, 3.78, 41.2], [1.44, 5.0, 40.38], [0.62, 6.68, 40.25], [1.77, 4.31, 38.66], [-5.04, 10.53, 38.54], [-1.02, 6.16, 37.71], [-0.09, 4.18, 37.62], [-6.56, 9.71, 35.59], [0.13, 3.78, 35.49], [1.44, 5.0, 34.67], [0.62, 6.68, 34.54], [1.77, 4.31, 32.96], [-5.04, 10.53, 32.83], [-1.02, 6.16, 32.01], [-0.09, 4.18, 31.91], [-6.53, 9.71, 29.87], [0.12, 3.78, 29.81], [1.45, 5.01, 29.06], [0.64, 6.69, 28.93], [1.79, 4.31, 27.34], [-5.1, 10.49, 27.08], [-0.95, 6.2, 26.42], [-0.13, 4.3, 26.53]], "largest_force_eV_per_A": 0.031}, "run_times": ["structure search with the learned potential PET-MAD and D3 (244 atoms): 673 s on 16 vCPUs (AMD EPYC).", "r²SCAN+rVV10 potentials and edges of a bulk crystal in our DFT code, 2 runs (4 to 8 atoms): 4 to 5 s each on 16 vCPUs (AMD EPYC).", "HSE06 band edges of a bulk crystal in our DFT code, 2 runs (4 to 8 atoms): 7 to 9 s each on 16 vCPUs (AMD EPYC).", "r²SCAN+rVV10 relaxation of a slab in our DFT code, 3 runs (84 to 244 atoms): 24 to 878 s each on 16 vCPUs (AMD EPYC, Intel Xeon).", "r²SCAN+rVV10 single point of a slab in our DFT code, 3 runs (84 to 244 atoms): 26 to 576 s each on 16 vCPUs (AMD EPYC, Intel Xeon)."]}